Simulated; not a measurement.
{"property": "nucleation of a metal on a surface: a small cluster, flat against heaped", "metal": "Ag", "atoms": 6, "substrate": "bare cubic TaN(100), distorted", "series": ["Ag clusters on bare cubic TaN(100), distorted, by the number of atoms", "Clusters of 6 atoms on bare cubic TaN(100), distorted, by the metal", "Clusters of 6 Ag atoms, by the substrate"], "slab": "The slab was cut from the bulk crystal, with 3 atomic layers. The lowest is held at the bulk's places. Its cell has 96 atoms. Real cubic TaN has vacancies. This perfect, thin slab distorts, which in r²SCAN+rVV10 lifts one top N in four and lowers the energy by about 0.17 eV for each top Ta. That pattern is this cell's, not a measured one, and another functional or an adsorbate can change it. ", "method": "Plane-wave PAW DFT, with a dipole correction, a 3×3 k-mesh and 0.15 eV of Gaussian smearing, from which the energies are extrapolated to none. PBEsol (cutoff 510 eV) chose the structures. r²SCAN+rVV10 (510 eV) and RPBE (510 eV) relaxed those again wherever they give a value, with no wider search. All are on r²SCAN+rVV10's lattice. In the DFT code each final energy had a search for lower electronic states with collinear spins, which doesn't try every magnetic order. There is no spin–orbit, zero-point or thermal term, and no vibrations were calculated. The free atom is in each method's lowest state, which needn't be the real atom's.", "search": "The learned potentials PET-MAD-S v1.6.0 and PET-OMat-S v1.0.0 (with D3) and a third one relaxed 510 random, grown and altered starts, and any that split or came within 4.3 Å of its periodic image was dropped. PBEsol at 450 eV on a 2×2 k-mesh shifted off Γ began to relax 22 of their low structures, and went on with 8, of which 4 had the full settings. A potential also chose some of the relaxations' steps, but every structure here ends on DFT's own forces (at most 0.06 eV/Å, or 0.08 in the other relaxed methods).", "definitions": "A cluster is heaped if an atom sits on top of others, or stands over 1.2 Å above one and clearly further from the slab, so an upright one counts. Any other is called flat, and can be tilted, puckered or even three-dimensional. Either may be a saddle. One under which a bond of the slab has parted counts apart, as reacted. Reactions, alloying and defects weren't searched for. But for their difference, the energies are of the lower of flat and heaped, and a positive binding is a gain.", "known_errors": "This method missed our own marks against measurements. In r²SCAN+rVV10, dimers' binding on metals had a median error of 47% (0.09 eV; always guessing the measured median gives 34%), too strong in 6 of 14, with the right sign in 10 of 11 changes over 0.1 eV. Lone atoms' binding, nearly all on metals, had a median error of 26% (0.53 eV; always guessing the measured median gives 15%), too strong in 21 of 26, with the right sign in 48 of 62 changes over 0.1 eV. Whether the flat cluster of six is the lower gave the observed wetting in 50 of 59 pairs, and wrongly said 'wets' in 9 and 'does not wet' in 0, while guessing that metals alone are wetted gets 50. No nitride, silica or passivated face was among these. A search of twice the effort from another seed, on 25 random pairs of this sort, ended over 0.1 eV lower for 8 of 129 structures and as much higher for 1 (by at most 1.2 eV, or 11% of that one's binding against free atoms). It found 6 forms that the first hadn't, and missed 3. With a denser mesh (and a metal one layer thicker) or a wider sheet, the binding per atom of 12 clusters of four against free atoms moved by at most 0.09 eV (2%). Heaped less flat moved by at most 0.11 eV (10% of its mean size), but for one case whose new search missed the lowest heap, by 2.0 eV.", "doubts": ["Some of these results are doubtful; see the notes after them."], "energies_eV": {"heaped less flat, for the whole cluster (positive if flat is lower)": {"PBEsol": 0.43, "r²SCAN+rVV10": 0.53, "RPBE": 0.27}, "binding per atom, against lone adatoms": {"PBEsol": 0.54, "r²SCAN+rVV10": 0.51, "RPBE": 0.28}, "binding of the last atom, against a lone adatom": {"PBEsol": 0.93, "r²SCAN+rVV10": 0.88, "RPBE": 0.51}, "energy per atom over the bulk metal": {"PBEsol": 0.61, "r²SCAN+rVV10": 0.64, "RPBE": 0.42}, "binding per atom, against free atoms": {"PBEsol": 2.48, "r²SCAN+rVV10": 2.53, "RPBE": 1.6}, "binding against two clusters, of 4 and 2 atoms": {"PBEsol": 1.14, "r²SCAN+rVV10": 1.15, "RPBE": 0.69}, "binding against two clusters, of 3 and 3 atoms": {"PBEsol": 1.36, "r²SCAN+rVV10": 1.44, "RPBE": 0.74}}, "agreement_on_the_sign": {"heaped less flat, for the whole cluster (positive if flat is lower)": "all 3 methods agree", "binding per atom, against lone adatoms": "all 3 methods agree"}, "structures_in_PBEsol": {"surface_cell_ang": [[12.41, 0.0], [0.0, 12.41]], "flat": {"shape": "planar", "raised_atoms": 0, "distances_between_neighbours_ang": [2.72, 2.72, 2.72, 2.72, 2.73, 2.73, 2.74, 2.74, 2.89], "each_atom's_nearest_in_the_slab_ang": ["N 2.60, Ta 2.93, Ta 2.96", "N 2.69, Ta 2.96, Ta 3.01, N 3.08", "Ta 2.85, N 2.86, N 3.24", "Ta 2.85, N 2.86, N 3.24", "N 2.69, Ta 2.96, Ta 3.01, N 3.08", "N 2.60, Ta 2.93, Ta 2.96"], "heights_over_the_clean_slab's_highest_atom_but_H_ang": [2.07, 2.19, 2.27, 2.27, 2.19, 2.07], "largest_move_of_a_slab_atom_but_H_ang": 0.38, "bader_charge_e": -0.83, "atoms'_Hirshfeld_moments_muB": [0.0, 0.0, 0.0, 0.0, 0.0, 0.0], "moment_of_the_cell_muB": 0.0, "work_function_eV": 3.9, "binding_within_the_cluster_lifted_off_and_frozen_eV": 8.69, "binding_of_that_frozen_cluster_to_the_slab_eV": 6.16, "distance_to_its_periodic_image_ang": 5.2, "atoms_from_its_middle_ang": ["Ag 0.01 3.62 -0.10", "Ag 1.75 1.52 0.01", "Ag -0.96 1.08 0.09", "Ag 0.96 -1.08 0.09", "Ag -1.75 -1.52 0.01", "Ag -0.01 -3.62 -0.10"], "nearest_slab_atoms_ang": ["N 0.01 -4.70 -2.47", "N -0.01 4.70 -2.47", "N -3.14 -1.56 -2.28", "N 3.14 1.56 -2.28", "Ta -1.65 0.08 -2.48", "Ta 1.65 -0.08 -2.48", "N -0.03 -1.54 -2.55", "N 0.03 1.54 -2.55", "Ta 1.65 3.18 -2.50", "Ta -1.65 -3.18 -2.50", "Ta -1.64 3.00 -2.48", "Ta 1.64 -3.00 -2.48", "N 3.21 -1.56 -2.19", "N -3.21 1.56 -2.19"]}, "heaped": {"shape": "three-dimensional", "raised_atoms": 1, "distances_between_neighbours_ang": [2.67, 2.67, 2.74, 2.74, 2.76, 2.77, 2.77, 2.82, 2.86, 2.86], "each_atom's_nearest_in_the_slab_ang": ["N 2.86, Ta 2.90, Ta 2.96, N 2.99", "N 2.48", "N 2.86, Ta 2.90, Ta 2.96, N 2.99", "N 3.76", "N 2.87, Ta 2.93, Ta 2.93, N 3.05", "N 2.48"], "heights_over_the_clean_slab's_highest_atom_but_H_ang": [2.11, 2.17, 2.11, 3.43, 2.23, 2.17], "largest_move_of_a_slab_atom_but_H_ang": 0.22, "bader_charge_e": -0.77, "atoms'_Hirshfeld_moments_muB": [0.0, 0.0, 0.0, 0.0, 0.0, 0.0], "moment_of_the_cell_muB": 0.0, "work_function_eV": 3.92, "binding_within_the_cluster_lifted_off_and_frozen_eV": 9.62, "binding_of_that_frozen_cluster_to_the_slab_eV": 4.8, "distance_to_its_periodic_image_ang": 8.0, "atoms_from_its_middle_ang": ["Ag -1.98 -1.41 -0.26", "Ag 0.77 2.21 -0.20", "Ag -1.98 1.41 -0.26", "Ag -0.04 0.00 1.06", "Ag 2.45 0.00 -0.14", "Ag 0.77 -2.21 -0.20"], "nearest_slab_atoms_ang": ["N 1.12 -3.16 -2.46", "N 1.12 3.16 -2.46", "N -2.04 0.00 -2.75", "N 0.93 0.00 -2.57", "Ta -0.47 -1.63 -2.72", "Ta -0.47 1.63 -2.72", "Ta 2.53 -1.47 -2.67", "Ta 2.53 1.47 -2.67", "Ta -3.67 1.49 -2.69", "Ta -3.67 -1.50 -2.69", "N -2.06 3.18 -2.67", "N -2.06 -3.18 -2.67", "N 4.19 0.00 -2.64"]}}, "lone_adatom": {"binding_against_the_free_atom_eV": {"PBEsol": 1.93, "r²SCAN+rVV10": 2.02, "RPBE": 1.32}, "in_PBEsol": {"each_atom's_nearest_in_the_slab_ang": ["Ta 2.86, Ta 2.87, N 2.88, N 2.93"], "heights_over_the_clean_slab's_highest_atom_but_H_ang": [2.14], "largest_move_of_a_slab_atom_but_H_ang": 0.17, "bader_charge_e": -0.31, "atoms'_Hirshfeld_moments_muB": [0.0], "moment_of_the_cell_muB": 0.0, "work_function_eV": 3.51}}, "free_atom's_unpaired_electrons": {"PBEsol": 1.0, "r²SCAN+rVV10": 1.0, "RPBE": 1.0}, "bulk_metal_cohesive_energy_eV": {"PBEsol": 3.09, "r²SCAN+rVV10": 3.17, "RPBE": 2.02}, "clean_slab_in_PBEsol": {"work_function_eV": 3.39}, "other_runs": "Those of the lone adatom, the clean slab and the other references are in this pair's record of two atoms, and each smaller cluster's in its own.", "notes_on_the_results": {"doubts": ["With 5 Ag a learned potential gave a lower structure that came too near its periodic image, such as an endless chain, so a larger cell may hold a lower and longer shape.", "The clean slab is magnetic in r²SCAN+rVV10, which may be an artefact, and the energies there include whatever of that magnetism the metal quenches."]}, "run_times": ["relaxations with a learned potential, and not DFT, 5 runs (102 atoms): 2 to 40 s each on one shared H100.", "search for a cluster's structures on the learned potential PET-MAD-S v1.6.0 (102 atoms): 398 s on 8 vCPUs (Intel Xeon).", "search for a cluster's structures on the learned potential PET-OMat-S v1.0.0 (102 atoms): 402 s on 8 vCPUs (AMD EPYC).", "PBEsol points of a first look at a cluster, in the DFT code, 11 runs (102 atoms): 108 to 359 s each on 8 vCPUs (AMD EPYC, Intel Xeon).", "PBEsol points of a first look at a cluster (first steps chosen on PET-MAD-S v1.6.0, corrected to them), in the DFT code, 6 runs (102 atoms): 128 to 213 s each on 8 vCPUs (AMD EPYC, Intel Xeon).", "PBEsol points of a first look at a cluster (first steps chosen on PET-OMat-S v1.0.0, corrected to them), in the DFT code, 5 runs (102 atoms): 148 to 420 s each on 8 vCPUs (AMD EPYC, Intel Xeon).", "PBEsol points that relax a cluster (first steps chosen on PET-OMat-S v1.0.0, corrected to them), in the DFT code, 3 runs (102 atoms): 129 to 291 s each on 8 vCPUs (AMD EPYC, Intel Xeon).", "PBEsol points that relax a cluster (first steps chosen on PET-MAD-S v1.6.0, corrected to them), in the DFT code, 3 runs (102 atoms): 185 to 384 s each on 8 vCPUs (AMD EPYC, Intel Xeon).", "PBEsol points that relax a cluster, in the DFT code (102 atoms): 468 s on 8 vCPUs (Intel Xeon).", "PBEsol points that relax a cluster, with the search for lower states, in the DFT code, 2 runs (102 atoms): 524 to 568 s each on 32 vCPUs (AMD EPYC).", "PBEsol points that relax a cluster, with the search for lower states (first steps chosen on PET-MAD-S v1.6.0, corrected to them), in the DFT code (102 atoms): 567 s on 32 vCPUs (AMD EPYC).", "PBEsol points that relax a cluster, with the search for lower states (first steps chosen on PET-OMat-S v1.0.0, corrected to them), in the DFT code (102 atoms): 472 s on 32 vCPUs (AMD EPYC).", "r²SCAN+rVV10 points that relax a cluster, with the search for lower states, in the DFT code, 3 runs (102 atoms): 4,951 to 8,771 s each on 32 vCPUs (Intel Xeon).", "RPBE points that relax a cluster, with the search for lower states, in the DFT code, 2 runs (102 atoms): 1,094 to 1,573 s each on 32 vCPUs (AMD EPYC).", "PBEsol single points of a cluster lifted off its slab, with the search for lower states, in the DFT code, 2 runs (6 atoms): 22 to 57 s each on 8 vCPUs (AMD EPYC)."]}